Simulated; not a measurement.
{"material": "R-3m CaCN₂(11-20) on P-4m2 AlInAs₂(112) [zincblende (110)]", "family": "junctions of semiconductors and insulators", "design": {"substrate": "AlInAs2", "film": "CaCN2", "fit": 1}, "method": "One abrupt interface between two stoichiometric slabs in vacuum, at 0 K, with the film strained to the substrate. Indices are on the axes of each space group's standard setting. Each crystal was relaxed beforehand in r²SCAN+rVV10 in VASP. The learned potential PET-MAD ranked its faces and endings, and with D3 chose the arrangement, and but for magnetic metals and some other magnets set the film's thinning and inner displacements and each slab's far face, which DFT holds as they are. r²SCAN+rVV10 in our DFT code (PAW, 480 eV, dipole correction) relaxed up to 6 Å on each side of the interface, and the same atoms of each slab alone, for up to three pairs of endings. The values are those of the pair with the highest work of separation less the cost of its two cuts, which is the potential's less what the bare slabs gain in DFT. Band edges are those of the unstrained bulk crystals in HSE06, plus any spin–orbit shift from r²SCAN in VASP, lined up by the atoms' potentials in each slab's middle, and followed to the interface along any field there.", "check_against_measurements": {"summary": "The valence offsets were compared with published measurements on 103 pairs, whatever face was measured, and the conduction offsets on 40, many of them derived from measured gaps. They were 0.91 and 0.93 eV off (root mean square). Half of the valence offsets were within 0.38 eV, but 19 missed by over 1 eV, and the worst by 3.9 eV. Sorted afterwards, those with a face that is said to be made neutral by a partly filled plane, or with a warning of a field, did no better than predicting no change, and those with a gap of over 6 eV were about 1.2 eV off. The work and the dipole are unchecked. About a fifth of the library was added after this comparison: most of its magnets, ordered alloys and semimetals, every crystal of over 24 atoms, and those with Pr, Nd or a noble gas.", "properties": {"valence offset": {"bar": "missed, with a mean error in a change of 0.92 eV, against a bar of 0.35 and 1.76 for predicting no change", "least_change_taken_as_resolved": "0.95 eV"}, "conduction offset": {"bar": "missed, with a mean error in a change of 0.70 eV, against a bar of 0.35 and 1.42 for predicting no change", "least_change_taken_as_resolved": "0.95 eV"}}}, "known_limit": "Our DFT code often warns that a k-mesh, which is shifted off Γ, lacks the crystal's symmetry. For 107 bulk crystals with that warning, the HSE06 gaps were within 0.1 eV of VASP's. Its effect on the slabs is untested.", "warnings": ["AlInAs₂ is a small ordered cell, which stands for a crystal whose mixed atoms are usually disordered. Its gap and band edges may differ from a random one's by a few tenths of an eV.", "Nothing tests how far the two crystals would react in time, or whether this interface could be grown. Other faces, endings or oxygen contents can give very different values."], "substrate": {"formula": "AlInAs2", "space_group": "P-4m2", "lattice_lengths_A": [4.14, 4.14, 5.898], "face": "(112)", "cells_in_the_ending": 1, "outer_planes_before_relaxing": "AlInAs₂, AlInAs₂ at 2.2 Å", "on_the_relaxed_bare_face": "each element's outermost atom lies at a depth of 0.0 Å for As, 0.7 Å for In and 0.8 Å for Al", "hse06_gap_eV": 1.4, "r2scan_rvv10_gap_without_spin_orbit_coupling_eV": 1.22, "spin_orbit_coupling_included": true, "bare_ionisation_energy_eV": 5.35, "bare_electron_affinity_eV": 3.95}, "film": {"formula": "CaCN2", "space_group": "R-3m", "lattice_lengths_A": [3.667, 3.667, 14.834], "face": "(11-20)", "cells_in_the_ending": 1, "outer_planes_before_relaxing": "CaCN₂, CaCN₂ at 1.8 Å", "on_the_relaxed_bare_face": "each element's outermost atom lies at a depth of 0.0 Å for C, 0.0 Å for N and 0.1 Å for Ca", "note": "The lattice lengths are the unstrained crystal's, and the bare levels the strained film's.", "hse06_gap_eV": 4.85, "r2scan_rvv10_gap_without_spin_orbit_coupling_eV": 3.92, "spin_orbit_coupling_included": false, "bare_ionisation_energy_eV": 5.18, "bare_electron_affinity_eV": 0.33}, "fit": "3 cells of CaCN₂(11-20) on 2 of AlInAs₂(112), with [4-40-1] along [20-1], in 97.3 Å² and 208 atoms; the film is strained by +3.8% and −0.5% in the plane and −1.2% along its normal", "values": {"valence_offset_eV": -1.74, "conduction_offset_eV": 1.71, "work_of_separation_J_per_m2": 0.93, "shortest_distance_across_A": 1.95, "interface_dipole_eV": -1.91, "alignment": "straddling (type I), with the lower conduction edge in AlInAs₂ and the higher valence edge in AlInAs₂"}, "standard_errors": {}, "definitions": {"valence_offset_eV": "The film's valence edge less the substrate's.", "conduction_offset_eV": "The film's conduction edge less the substrate's.", "work_of_separation_J_per_m2": "The energy to part the interface into two relaxed slabs, with the film still strained.", "shortest_distance_across_A": "The shortest distance between an atom of the substrate and one of the film.", "interface_dipole_eV": "How far joining raises the film's levels against the substrate's, from where a common vacuum level puts them."}, "search": ["the learned potential PET-MAD, with D3's dispersion, relaxed 32 placings, and has a work of separation of 0.98 J/m² for this one", "AlInAs₂ ends, before relaxing and in one cell of its face, in AlInAs₂, AlInAs₂ at 2.2 Å", "CaCN₂ ends, before relaxing and in one cell of its face, in CaCN₂, CaCN₂ at 1.8 Å", "AlInAs₂'s indices are on its ordered cell's axes, and its (112) is the (110) face of its parent zincblende"], "other_endings": [], "bonding": "shortest distance across 1.95 Å (N–Al, the film's atom first); contacts within 1.17 times their covalent radii and 0.7 Å of both atoms' shortest: N–Al 2.1 per nm² at 1.95–1.97 Å, N–In 1.0 per nm² at 2.37 Å, Ca–As 4.1 per nm² at 2.82–3.21 Å, Ca–In 1.0 per nm² at 3.50 Å", "structure": {"cell_A": [[5.855, 8.311, 0.0], [-5.855, 8.311, 0.0], [0.0, 0.0, 53.76]], "symbols": "As In Al As As In Al As As In Al As As In Al As As In Al As As In Al As As In Al As As In Al As As In Al As As In Al As As In Al As As In Al As As In Al As As In Al As As In Al As As In Al As As In Al As As In Al As As In Al As As In Al As As In Al As As In Al As Ca C N N Ca C N N Ca C N N Ca C N N Ca C N N Ca C N N Ca C N N Ca C N N Ca C N N Ca C N N Ca C N N Ca C N N Ca C N N Ca C N N Ca C N N Ca C N N Ca C N N Ca C N N Ca C N N Ca C N N Ca C N N Ca C N N Ca C N N Ca C N N Ca C N N Ca C N N Ca C N N Ca C N N Ca C N N Ca C N N", "substrate_atoms": 88, "positions_from_the_learned_potential_A": [[-1.55, 10.13, 7.05], [-0.42, 4.05, 7.81], [5.42, 8.14, 7.86], [4.11, 6.2, 7.23], [1.46, 8.08, 9.38], [-2.91, 10.24, 9.33], [2.93, 6.1, 9.38], [1.48, 4.1, 9.57], [-1.48, 14.33, 11.42], [-0.02, 8.2, 11.55], [-0.01, 4.03, 11.55], [-1.5, 10.36, 11.59], [1.46, 3.96, 13.51], [2.93, 6.12, 13.6], [-2.93, 10.28, 13.6], [1.46, 8.29, 13.69], [-1.46, 10.21, 15.59], [-0.0, 12.37, 15.68], [0.0, 8.22, 15.68], [-1.46, 14.54, 15.77], [1.46, 8.14, 17.67], [-2.93, 10.31, 17.76], [2.93, 6.16, 17.76], [1.46, 4.17, 17.85], [-1.46, 14.39, 19.75], [0.0, 8.25, 19.83], [-0.0, 12.4, 19.83], [-1.46, 10.42, 19.92], [1.46, 4.02, 21.82], [2.93, 6.19, 21.91], [-2.93, 10.34, 21.91], [-4.39, 8.35, 22.0], [-1.49, 10.26, 23.91], [0.03, 4.1, 24.03], [-0.01, 8.3, 23.96], [4.41, 6.28, 24.06], [1.53, 8.27, 25.9], [-2.94, 10.38, 26.12], [2.95, 6.23, 26.04], [1.5, 4.27, 26.19], [4.12, 6.2, 28.14], [0.03, 16.41, 28.02], [0.03, 4.26, 28.2], [-1.61, 10.43, 28.37], [4.31, 10.13, 7.05], [-0.42, 12.36, 7.81], [-0.43, 8.14, 7.86], [-1.75, 6.2, 7.23], [-4.4, 8.08, 9.38], [2.95, 10.24, 9.33], [-2.93, 6.1, 9.38], [1.48, 12.41, 9.57], [-1.48, 6.02, 11.42], [-0.02, 16.51, 11.55], [-0.01, 12.34, 11.55], [4.35, 10.36, 11.59], [1.46, 12.27, 13.51], [-2.93, 6.12, 13.6], [2.93, 10.28, 13.6], [-4.39, 8.29, 13.69], [4.39, 10.21, 15.59], [-0.0, 4.06, 15.68], [0.0, 16.53, 15.68], [-1.46, 6.23, 15.77], [-4.39, 8.14, 17.67], [2.93, 10.31, 17.76], [-2.93, 6.16, 17.76], [1.46, 12.48, 17.85], [-1.46, 6.08, 19.75], [0.0, 16.56, 19.83], [-0.0, 4.09, 19.83], [-1.46, 2.11, 19.92], [1.46, 12.33, 21.82], [-2.93, 6.19, 21.91], [2.93, 10.34, 21.91], [1.46, 8.35, 22.0], [4.38, 10.27, 23.89], [0.02, 12.4, 24.03], [-0.02, 16.59, 23.98], [-1.44, 6.27, 24.05], [-4.34, 8.16, 25.9], [3.04, 10.43, 26.15], [-2.96, 6.14, 25.99], [1.42, 12.5, 26.26], [-1.68, 6.05, 28.02], [-0.39, 8.27, 27.63], [-0.24, 12.55, 28.15], [-1.21, 2.14, 28.17], [0.48, 14.34, 46.58], [3.41, 7.41, 46.71], [4.04, 6.35, 46.69], [-3.08, 11.23, 46.69], [-2.44, 12.95, 45.05], [-5.36, 8.8, 44.92], [-4.9, 7.66, 44.92], [0.03, 1.62, 44.94], [0.49, 14.33, 43.1], [3.42, 7.4, 43.15], [3.87, 6.26, 43.14], [-2.87, 11.32, 43.15], [-2.43, 12.94, 41.32], [-5.36, 8.79, 41.32], [-4.97, 7.62, 41.32], [0.11, 1.64, 41.32], [0.5, 14.33, 39.51], [3.42, 7.4, 39.51], [3.81, 6.24, 39.51], [-2.81, 11.34, 39.51], [-2.43, 12.94, 37.7], [-5.36, 8.79, 37.7], [-4.97, 7.62, 37.7], [0.11, 1.64, 37.7], [0.5, 14.33, 35.89], [3.42, 7.4, 35.89], [3.81, 6.24, 35.89], [-2.81, 11.34, 35.89], [-2.39, 12.92, 34.07], [-5.37, 8.77, 34.05], [-4.95, 7.61, 33.94], [0.07, 1.61, 34.16], [0.51, 14.32, 32.06], [3.42, 7.27, 32.24], [3.88, 6.13, 32.1], [-2.89, 11.3, 32.21], [3.51, 10.05, 30.74], [-5.28, 8.7, 30.63], [-4.72, 7.75, 30.03], [-0.02, 1.29, 31.15], [0.48, 8.8, 46.58], [-2.45, 10.18, 46.71], [-1.81, 9.12, 46.69], [-3.08, 5.69, 46.69], [-2.44, 7.41, 45.05], [0.49, 11.57, 44.92], [0.96, 10.43, 44.92], [0.03, 12.7, 44.94], [0.49, 8.79, 43.1], [-2.43, 10.17, 43.15], [-1.99, 9.03, 43.14], [-2.87, 5.78, 43.15], [-2.43, 7.4, 41.32], [0.5, 11.56, 41.32], [0.89, 10.39, 41.32], [0.11, 12.72, 41.32], [0.5, 8.79, 39.51], [-2.43, 10.17, 39.51], [-2.04, 9.01, 39.51], [-2.81, 5.8, 39.51], [-2.43, 7.4, 37.7], [0.5, 11.56, 37.7], [0.89, 10.39, 37.7], [0.11, 12.72, 37.7], [0.5, 8.79, 35.89], [-2.43, 10.17, 35.89], [-2.04, 9.01, 35.89], [-2.81, 5.8, 35.89], [-2.46, 7.39, 34.08], [0.53, 11.56, 34.01], [0.96, 10.41, 34.09], [0.1, 12.71, 33.92], [0.52, 8.73, 32.32], [-2.43, 10.16, 32.23], [-1.96, 9.02, 32.24], [-2.91, 5.78, 32.16], [-2.48, 12.8, 30.4], [0.69, 11.53, 30.42], [1.17, 10.5, 30.79], [0.18, 12.61, 30.04], [0.48, 3.26, 46.58], [-2.45, 4.64, 46.71], [-1.81, 3.58, 46.69], [2.78, 8.46, 46.69], [3.42, 10.18, 45.05], [0.49, 6.03, 44.92], [0.96, 4.89, 44.92], [0.03, 7.16, 44.94], [0.49, 3.25, 43.1], [-2.43, 4.63, 43.15], [-1.99, 3.49, 43.14], [2.98, 8.55, 43.15], [3.43, 10.17, 41.32], [0.5, 6.02, 41.32], [0.89, 4.85, 41.32], [0.11, 7.18, 41.32], [0.5, 3.25, 39.51], [-2.43, 4.63, 39.51], [-2.04, 3.47, 39.51], [3.04, 8.57, 39.51], [3.43, 10.17, 37.7], [0.5, 6.02, 37.7], [0.89, 4.85, 37.7], [0.11, 7.18, 37.7], [0.5, 3.25, 35.89], [-2.43, 4.63, 35.89], [-2.04, 3.47, 35.89], [3.04, 8.57, 35.89], [3.44, 10.15, 34.14], [0.5, 6.01, 34.08], [0.98, 4.88, 34.03], [0.02, 7.14, 34.12], [0.5, 3.23, 32.32], [-2.42, 4.66, 32.22], [-1.93, 3.53, 32.28], [2.96, 8.39, 32.37], [-2.35, 7.43, 30.48], [0.5, 5.82, 30.34], [0.88, 4.7, 29.9], [0.13, 6.88, 30.77]], "relaxed_positions_A": [[-1.55, 10.13, 7.05], [-0.42, 4.05, 7.81], [5.42, 8.14, 7.86], [4.11, 6.2, 7.23], [1.46, 8.08, 9.38], [-2.91, 10.24, 9.33], [2.93, 6.1, 9.38], [1.48, 4.1, 9.57], [-1.48, 14.33, 11.42], [-0.02, 8.2, 11.55], [-0.01, 4.03, 11.55], [-1.5, 10.36, 11.59], [1.46, 3.96, 13.51], [2.93, 6.12, 13.6], [-2.93, 10.28, 13.6], [1.46, 8.29, 13.69], [-1.46, 10.21, 15.59], [0.0, 12.37, 15.68], [0.0, 8.22, 15.68], [-1.46, 14.54, 15.77], [1.46, 8.14, 17.67], [-2.93, 10.31, 17.76], [2.93, 6.16, 17.76], [1.46, 4.17, 17.85], [-1.46, 14.39, 19.75], [0.0, 8.25, 19.83], [0.0, 12.4, 19.83], [-1.46, 10.42, 19.92], [1.46, 4.02, 21.82], [2.93, 6.19, 21.91], [-2.93, 10.34, 21.91], [-4.39, 8.35, 22.0], [-1.49, 10.25, 23.93], [0.04, 4.08, 24.02], [-0.01, 8.29, 23.96], [4.42, 6.27, 24.05], [1.53, 8.24, 25.92], [-2.92, 10.35, 26.14], [2.95, 6.21, 26.03], [1.51, 4.24, 26.2], [4.11, 6.18, 28.14], [0.02, 16.39, 28.01], [0.03, 4.25, 28.2], [-1.59, 10.39, 28.42], [4.31, 10.13, 7.05], [-0.42, 12.36, 7.81], [-0.43, 8.14, 7.86], [-1.75, 6.2, 7.23], [-4.4, 8.08, 9.38], [2.95, 10.24, 9.33], [-2.93, 6.1, 9.38], [1.48, 12.41, 9.57], [-1.48, 6.02, 11.42], [-0.02, 16.51, 11.55], [-0.01, 12.34, 11.55], [4.35, 10.36, 11.59], [1.46, 12.27, 13.51], [-2.93, 6.12, 13.6], [2.93, 10.28, 13.6], [-4.39, 8.29, 13.69], [4.39, 10.21, 15.59], [0.0, 4.06, 15.68], [0.0, 16.53, 15.68], [-1.46, 6.23, 15.77], [-4.39, 8.14, 17.67], [2.93, 10.31, 17.76], [-2.93, 6.16, 17.76], [1.46, 12.48, 17.85], [-1.46, 6.08, 19.75], [0.0, 16.56, 19.83], [0.0, 4.09, 19.83], [-1.46, 2.11, 19.92], [1.46, 12.33, 21.82], [-2.93, 6.19, 21.91], [2.93, 10.34, 21.91], [1.46, 8.35, 22.0], [4.38, 10.26, 23.9], [0.02, 12.39, 24.03], [-0.01, 16.59, 23.98], [-1.43, 6.25, 24.05], [-4.33, 8.15, 25.91], [3.04, 10.41, 26.15], [-2.94, 6.13, 25.99], [1.42, 12.49, 26.27], [-1.69, 6.01, 28.05], [-0.35, 8.22, 27.68], [-0.24, 12.54, 28.15], [-1.18, 2.13, 28.17], [0.47, 14.36, 46.5], [3.39, 7.43, 46.63], [4.03, 6.37, 46.62], [-3.09, 11.25, 46.61], [-2.45, 12.96, 44.97], [-5.38, 8.81, 44.84], [-4.91, 7.68, 44.85], [0.01, 1.64, 44.86], [0.48, 14.35, 43.02], [3.41, 7.42, 43.07], [3.85, 6.27, 43.06], [-2.89, 11.34, 43.07], [-2.44, 12.96, 41.24], [-5.37, 8.8, 41.24], [-4.98, 7.64, 41.24], [0.1, 1.66, 41.24], [0.49, 14.35, 39.43], [3.41, 7.42, 39.43], [3.8, 6.26, 39.43], [-2.83, 11.35, 39.43], [-2.44, 12.96, 37.62], [-5.37, 8.8, 37.62], [-4.98, 7.64, 37.62], [0.1, 1.66, 37.62], [0.49, 14.35, 35.81], [3.41, 7.42, 35.81], [3.8, 6.26, 35.81], [-2.83, 11.35, 35.81], [-2.4, 12.94, 33.99], [-5.38, 8.79, 34.03], [-4.97, 7.63, 33.92], [0.07, 1.63, 34.13], [0.48, 14.34, 31.97], [3.39, 7.26, 32.21], [3.85, 6.13, 32.07], [-2.91, 11.31, 32.2], [3.47, 10.07, 30.69], [-5.33, 8.7, 30.68], [-4.76, 7.75, 30.1], [-0.09, 1.29, 31.19], [0.47, 8.82, 46.5], [-2.46, 10.2, 46.63], [-1.83, 9.14, 46.62], [-3.09, 5.71, 46.61], [-2.45, 7.42, 44.97], [0.48, 11.58, 44.84], [0.94, 10.45, 44.85], [0.01, 12.72, 44.86], [0.48, 8.81, 43.02], [-2.45, 10.19, 43.07], [-2.0, 9.04, 43.06], [-2.89, 5.8, 43.07], [-2.44, 7.42, 41.24], [0.48, 11.57, 41.24], [0.87, 10.41, 41.24], [0.1, 12.74, 41.24], [0.49, 8.81, 39.43], [-2.45, 10.19, 39.43], [-2.06, 9.03, 39.43], [-2.83, 5.81, 39.43], [-2.44, 7.42, 37.62], [0.48, 11.57, 37.62], [0.87, 10.41, 37.62], [0.1, 12.74, 37.62], [0.49, 8.81, 35.81], [-2.45, 10.19, 35.81], [-2.06, 9.03, 35.81], [-2.83, 5.81, 35.81], [-2.48, 7.4, 34.01], [0.51, 11.58, 33.98], [0.94, 10.43, 34.06], [0.08, 12.73, 33.9], [0.5, 8.73, 32.27], [-2.44, 10.17, 32.22], [-1.98, 9.03, 32.23], [-2.92, 5.81, 32.14], [-2.51, 12.78, 30.34], [0.68, 11.56, 30.46], [1.15, 10.52, 30.83], [0.18, 12.64, 30.05], [0.47, 3.28, 46.5], [-2.46, 4.66, 46.63], [-1.83, 3.6, 46.62], [2.76, 8.48, 46.61], [3.4, 10.19, 44.97], [0.48, 6.04, 44.84], [0.94, 4.91, 44.85], [0.01, 7.18, 44.86], [0.48, 3.27, 43.02], [-2.45, 4.65, 43.07], [-2.0, 3.5, 43.06], [2.97, 8.57, 43.07], [3.41, 10.19, 41.24], [0.48, 6.03, 41.24], [0.87, 4.87, 41.24], [0.1, 7.2, 41.24], [0.49, 3.26, 39.43], [-2.45, 4.65, 39.43], [-2.06, 3.49, 39.43], [3.02, 8.58, 39.43], [3.41, 10.19, 37.62], [0.48, 6.03, 37.62], [0.87, 4.87, 37.62], [0.1, 7.2, 37.62], [0.49, 3.26, 35.81], [-2.45, 4.65, 35.81], [-2.06, 3.49, 35.81], [3.02, 8.58, 35.81], [3.43, 10.17, 34.05], [0.48, 6.02, 34.04], [0.96, 4.89, 33.99], [0.0, 7.15, 34.09], [0.48, 3.27, 32.23], [-2.44, 4.68, 32.2], [-1.96, 3.55, 32.27], [2.93, 8.39, 32.35], [-2.39, 7.48, 30.42], [0.48, 5.81, 30.37], [0.85, 4.68, 29.93], [0.11, 6.87, 30.78]], "largest_force_eV_per_A": 0.045}, "run_times": ["structure search with the learned potential PET-MAD and D3 (208 atoms): 492 s on 16 vCPUs (AMD EPYC).", "r²SCAN+rVV10 potentials and edges of a bulk crystal in our DFT code, 2 runs (4 atoms): 4 to 5 s each on 16 vCPUs (AMD EPYC).", "HSE06 band edges of a bulk crystal in our DFT code, 2 runs (4 atoms): 7 to 8 s each on 16 vCPUs (AMD EPYC, Intel Xeon).", "r²SCAN+rVV10 relaxation of a slab in our DFT code, 3 runs (88 to 208 atoms): 59 to 520 s each on 16 vCPUs (AMD EPYC, Intel Xeon).", "r²SCAN+rVV10 single point of a slab in our DFT code, 3 runs (88 to 208 atoms): 31 to 106 s each on 16 vCPUs (AMD EPYC, Intel Xeon)."]}